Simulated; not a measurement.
{"formula": "Ca5AsN5", "space_group": "Pbcm", "property": "band gap", "method": {"name": "HSE06, without phonons or spin–orbit coupling, but for the values that name the coupling", "program": "dft", "known_error": "In our tests on 150 semiconductors to which it gave 1 to 4 eV, HSE06 missed the measured gap by 0.3 eV on average, and was up to about 1 eV too narrow in ionic ones."}, "values": {"band_gap_eV": 2.88, "gap_type": "direct", "valence_top_at": "Γ", "conduction_bottom_at": "Γ", "least_direct_gap_eV": 2.88, "band_gap_with_spin_orbit_eV": 2.88}, "structure": {"cell": {"a": 5.985, "b": 16.571, "c": 6.775}, "sites": [["Ca", "4c", 0.0429, 0.25, 0], ["Ca", "4d", 0.1864, 0.0798, 0.25], ["Ca", "4d", 0.4913, 0.7344, 0.25], ["Ca", "8e", 0.2916, 0.5751, 0.0086], ["As", "4d", 0.2927, 0.4072, 0.25], ["N", "4d", 0.0105, 0.4458, 0.25], ["N", "4d", 0.1352, 0.6744, 0.25], ["N", "4d", 0.4877, 0.4917, 0.25], ["N", "8e", 0.3603, 0.1554, 0.5333]], "relaxed_in": "r²SCAN", "starting_structure": "a guess, made by putting other elements into another crystal's structure, and relaxing or resizing it with learned potentials"}, "ground_state": {"method": "r²SCAN", "program": "dft", "energy_above_hull_meV_per_atom": 0, "band_gap_eV": 2.27, "magnetic_order": "none"}, "notes_on_the_results": {"notes": ["Spin–orbit coupling doesn't change the gap in r²SCAN on this structure, and so is taken not to change HSE06's."]}, "run_times": {"this_property": ["HSE06 single point with band energies (44 atoms, 18 k-points, bands at 7 k-points): 48 s on 32 vCPUs (AMD EPYC).", "r²SCAN+SOC single point with band energies (44 atoms, 18 k-points, with a search for the band edges over many further k-points): 55 s on 16 vCPUs (AMD EPYC).", "Together these used 40 vCPU-minutes.", "Of these, the runs added for a study of the band edges with spin–orbit coupling (methods run: r²SCAN+SOC) used 15 vCPU-minutes.", "A calculation may also rest on runs that weren't added for it."]}}